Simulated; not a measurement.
{"formula": "Rb2Ra3Br8", "space_group": "C2/m", "property": "Bader charges", "method": {"name": "r²SCAN+rVV10, with Bader's analysis of the density", "program": "our DFT code", "known_error": "In our tests on over 100 crystals, our DFT code's and VASP's mean charges of an element differed by 0.01 e in the median, and by about 0.3 e at most, in perchlorates, where our DFT code's match a calculation with all the electrons."}, "notes": ["A Bader charge is not an oxidation state: in a salt it's usually smaller, and in an alloy it also counts how the atoms share the space.", "Our own script averages the atoms' charges, and gives any maximum of the density on a bond between two like atoms of a non-metal or metalloid to those atoms.", "The values leave out spin–orbit coupling.", "The remaining notes are on the crystal's structure and ground state.", "Nearly all the compounds of Ra from which the hull is built are copies of like elements' compounds, so a missing competing phase is likelier than usual.", "The gap of a halide in r²SCAN+rVV10 is typically 25 to 35% too narrow, by our tests."], "values": {"mean_charges_e": {"Rb": 0.87, "Ra": 1.59, "Br": -0.82}, "mean_basin_volumes_Å3": {"Rb": 30.0, "Ra": 33.4, "Br": 46.8}}, "structure": {"cell": {"a": 16.656, "b": 9.939, "c": 8.294, "beta": 111.96}, "sites": [["Rb", "4i", 0.2758, 0, 0.8548], ["Ra", "2a", 0, 0, 0], ["Ra", "4h", 0, 0.2614, 0.5], ["Br", "4i", 0.1101, 0, 0.4283], ["Br", "4i", 0.3877, 0, 0.5834], ["Br", "8j", 0.1225, 0.221, 0.9101]], "relaxed_in": "r²SCAN+rVV10", "starting_structure": "a guess, made by putting other elements into a known structure and scaling its cell"}, "ground_state": {"method": "r²SCAN+rVV10", "program": "our DFT code", "energy_above_hull_meV_per_atom": 140, "magnetic_order": "none"}, "notes_on_the_results": {"notes": ["The basins leave out 16% of the cell, where the density is under 0.001 electrons per bohr³."]}, "run_times": {"this_property": ["Our DFT code, r²SCAN+rVV10 single point with Bader charges (13 atoms, 72 k-points): 31 s on 16 vCPUs (Intel Xeon)."]}}